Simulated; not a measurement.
{"material": "I4/mmm CaO₂(001) on Amm2 BaTiO₃(100)", "family": "junctions of semiconductors and insulators", "design": {"substrate": "BaTiO3 Amm2", "film": "CaO2", "fit": 1}, "method": "One abrupt interface between two stoichiometric slabs in vacuum, at 0 K, with the film strained to the substrate. Indices are on the axes of each space group's standard setting. Each crystal was relaxed beforehand in r²SCAN+rVV10 in VASP. The learned potential PET-MAD ranked its faces and endings, and with D3 chose the arrangement, and but for magnetic metals and some other magnets set the film's thinning and inner displacements and each slab's far face, which DFT holds as they are. r²SCAN+rVV10 in our DFT code (PAW, 480 eV, dipole correction) relaxed up to 6 Å on each side of the interface, and the same atoms of each slab alone, for up to three pairs of endings. The values are those of the pair with the highest work of separation less the cost of its two cuts, which is the potential's less what the bare slabs gain in DFT. Band edges are those of the unstrained bulk crystals in HSE06, plus any spin–orbit shift from r²SCAN in VASP, lined up by the atoms' potentials in each slab's middle, and followed to the interface along any field there.", "check_against_measurements": {"summary": "The valence offsets were compared with published measurements on 103 pairs, whatever face was measured, and the conduction offsets on 40, many of them derived from measured gaps. They were 0.91 and 0.93 eV off (root mean square). Half of the valence offsets were within 0.38 eV, but 19 missed by over 1 eV, and the worst by 3.9 eV. Sorted afterwards, those with a face that is said to be made neutral by a partly filled plane, or with a warning of a field, did no better than predicting no change, and those with a gap of over 6 eV were about 1.2 eV off. The work and the dipole are unchecked. About a fifth of the library was added after this comparison: most of its magnets, ordered alloys and semimetals, every crystal of over 24 atoms, and those with Pr, Nd or a noble gas.", "properties": {"valence offset": {"bar": "missed, with a mean error in a change of 0.92 eV, against a bar of 0.35 and 1.76 for predicting no change", "least_change_taken_as_resolved": "0.95 eV"}, "conduction offset": {"bar": "missed, with a mean error in a change of 0.70 eV, against a bar of 0.35 and 1.42 for predicting no change", "least_change_taken_as_resolved": "0.95 eV"}}}, "known_limit": "Our DFT code often warns that a k-mesh, which is shifted off Γ, lacks the crystal's symmetry. For 107 bulk crystals with that warning, the HSE06 gaps were within 0.1 eV of VASP's. Its effect on the slabs is untested.", "warnings": ["Nothing tests how far the two crystals would react in time, or whether this interface could be grown. Other faces, endings or oxygen contents can give very different values."], "caution": "Some of these results are doubtful; see the notes after them.", "substrate": {"formula": "BaTiO3", "space_group": "Amm2", "lattice_lengths_A": [3.972, 5.668, 5.683], "face": "(100)", "cells_in_the_ending": 1, "outer_planes_before_relaxing": "TiO₂, BaO at 2.0 Å", "on_the_relaxed_bare_face": "each element's outermost atom lies at a depth of 0.0 Å for O, 0.1 Å for Ti and 1.9 Å for Ba", "hse06_gap_eV": 3.52, "r2scan_rvv10_gap_without_spin_orbit_coupling_eV": 2.44, "spin_orbit_coupling_included": true, "bare_ionisation_energy_eV": 7.51, "bare_electron_affinity_eV": 4.0}, "film": {"formula": "CaO2", "space_group": "I4/mmm", "lattice_lengths_A": [3.273, 3.273, 6.634], "face": "(001)", "cells_in_the_ending": 1, "outer_planes_before_relaxing": "O, Ca at 0.8 Å, O at 1.5 Å", "on_the_relaxed_bare_face": "each element's outermost atom lies at a depth of 0.0 Å for O and 0.8 Å for Ca", "note": "The lattice lengths are the unstrained crystal's, and the bare levels the strained film's.", "hse06_gap_eV": 5.11, "r2scan_rvv10_gap_without_spin_orbit_coupling_eV": 3.51, "spin_orbit_coupling_included": false, "bare_ionisation_energy_eV": 6.35, "bare_electron_affinity_eV": 1.24}, "fit": "8 cells of CaO₂(001) on 5 of BaTiO₃(100), with [1-10] along [031], in 80.5 Å² and 269 atoms; the film is strained by −2.9% and −3.2% in the plane and +3.1% along its normal", "values": {"valence_offset_eV": 1.15, "conduction_offset_eV": 2.74, "work_of_separation_J_per_m2": 0.74, "shortest_distance_across_A": 1.93, "interface_dipole_eV": -0.01, "alignment": "staggered (type II), with the lower conduction edge in BaTiO₃ and the higher valence edge in CaO₂"}, "standard_errors": {"work_of_separation_J_per_m2": 0.11, "valence_offset_eV": 1.44, "conduction_offset_eV": 1.44, "interface_dipole_eV": 0.36, "shortest_distance_across_A": 0.15}, "definitions": {"valence_offset_eV": "The film's valence edge less the substrate's.", "conduction_offset_eV": "The film's conduction edge less the substrate's.", "work_of_separation_J_per_m2": "The energy to part the interface into two relaxed slabs, with the film still strained.", "shortest_distance_across_A": "The shortest distance between an atom of the substrate and one of the film.", "interface_dipole_eV": "How far joining raises the film's levels against the substrate's, from where a common vacuum level puts them.", "standard_errors": "Rough allowances for tied endings, a field in a slab, charge in r²SCAN's bands or a semimetal's gap on the k-mesh. They aren't statistical, and leave out the method's own error."}, "search": ["the learned potential PET-MAD, with D3's dispersion, relaxed 32 placings of 2 pairs of endings, and has a work of separation of 0.75 J/m² for this one", "BaTiO₃ ends, before relaxing and in one cell of its face, in TiO₂, BaO at 2.0 Å", "CaO₂ ends, before relaxing and in one cell of its face, in O, Ca at 0.8 Å, O at 1.5 Å"], "other_endings": ["in the same DFT with BaTiO₃ ending in BaO, TiO₂ at 2.0 Å, which ranks 0.21 J/m² behind: valence offset −1.74 eV, conduction offset −0.15 eV, dipole +0.70 eV and work of separation 0.53 J/m², with a bare ionisation energy of 3.91 eV for BaTiO₃ and Ca–O nearest across (its joined cell's furthest atom, of Ca, moved 1.00 Å)", "another pair of endings ties with the first, in this ranking or in the potential's alone, so its values could have come first"], "bonding": "shortest distance across 1.93 Å (O–Ti, the film's atom first); contacts within 1.17 times their covalent radii and 0.7 Å of both atoms' shortest: O–Ti 5.0 per nm² at 1.93–2.63 Å, Ca–O 7.5 per nm² at 2.46–2.63 Å, Ca–Ti 1.2 per nm² at 3.68 Å", "structure": {"cell_A": [[-8.016, 4.013, 0.0], [-4.035, -8.027, 0.0], [0.0, 0.0, 53.76]], "symbols": "Ba O Ti O O Ba O Ti O O Ba O Ti O O Ba O Ti O O Ba O Ti O O Ba O Ti O O Ba O Ti O O Ba O Ti O O Ba O Ti O O Ba O Ti O O Ba O Ti O O Ba O Ti O O Ba O Ti O O Ba O Ti O O Ba O Ti O O Ba O Ti O O Ba O Ti O O Ba O Ti O O Ba O Ti O O Ba O Ti O O Ba O Ti O O Ba O Ti O O Ba O Ti O O Ba O Ti O O Ba O Ti O O O Ca O O Ca O O Ca O O Ca O O Ca O O Ca O O Ca O O Ca O O Ca O O Ca O O Ca O O Ca O O Ca O O Ca O O Ca O O Ca O O Ca O O Ca O O Ca O O Ca O O Ca O O Ca O O Ca O O Ca O O Ca O O Ca O O Ca O O Ca O O Ca O O Ca O O Ca O O Ca O O Ca O O Ca O O Ca O O Ca O O Ca O O Ca O O Ca O O Ca O O Ca O O Ca O O Ca O O Ca O O Ca O O Ca O O Ca O O Ca O", "substrate_atoms": 125, "positions_from_the_learned_potential_A": [[-8.03, -4.02, 7.42], [-5.97, -1.95, 7.37], [-6.05, -2.04, 9.27], [-5.99, -3.95, 9.28], [-7.97, -1.97, 9.28], [-8.03, -4.01, 11.32], [-5.97, -1.95, 11.31], [-6.07, -2.05, 13.28], [-5.98, -3.93, 13.28], [-7.95, -1.96, 13.28], [-8.03, -4.01, 15.26], [-5.97, -1.95, 15.26], [-6.07, -2.05, 17.25], [-5.98, -3.93, 17.25], [-7.95, -1.96, 17.25], [-8.03, -4.01, 19.24], [-5.97, -1.95, 19.24], [-6.07, -2.07, 21.23], [-5.97, -3.92, 21.23], [-7.93, -1.95, 21.23], [-8.03, -3.99, 23.27], [-5.91, -1.92, 23.2], [-6.08, -2.12, 25.17], [-5.99, -3.92, 25.13], [-7.9, -1.87, 25.1], [-8.02, -0.0, 7.42], [-5.96, 2.06, 7.37], [-6.04, 1.97, 9.27], [-5.98, 0.07, 9.28], [-7.96, 2.05, 9.28], [-8.02, 0.0, 11.32], [-5.96, 2.06, 11.31], [-6.06, 1.97, 13.28], [-5.97, 0.08, 13.28], [-7.94, 2.06, 13.28], [-8.02, 0.01, 15.26], [-5.96, 2.06, 15.26], [-6.06, 1.97, 17.25], [-5.97, 0.08, 17.25], [-7.94, 2.06, 17.25], [-8.02, 0.01, 19.24], [-5.96, 2.06, 19.24], [-6.07, 1.96, 21.18], [-5.96, 0.12, 21.22], [-7.92, 2.07, 21.21], [-7.99, -0.0, 23.19], [-5.98, 2.12, 23.23], [-6.07, 2.04, 25.09], [-5.99, 0.23, 25.25], [-7.95, 2.06, 25.2], [-4.02, -4.02, 7.42], [-1.96, -1.95, 7.37], [-2.04, -2.04, 9.27], [-9.99, 0.07, 9.28], [-3.95, -1.97, 9.28], [-4.02, -4.01, 11.32], [-1.96, -1.95, 11.31], [-2.05, -2.05, 13.28], [-9.98, 0.08, 13.28], [-3.94, -1.96, 13.28], [-4.02, -4.01, 15.26], [-1.96, -1.95, 15.26], [-2.05, -2.05, 17.25], [-9.98, 0.08, 17.25], [-3.94, -1.96, 17.25], [-4.02, -4.01, 19.24], [-1.96, -1.95, 19.24], [-2.07, -2.06, 21.18], [-9.98, 0.09, 21.22], [-3.91, -1.95, 21.21], [-4.01, -4.0, 23.27], [-1.96, -1.97, 23.22], [-2.01, -2.07, 25.08], [-9.84, 0.06, 25.18], [-3.81, -1.97, 25.29], [-4.01, -0.0, 7.42], [-5.98, -5.96, 7.37], [-6.06, -6.05, 9.27], [-1.97, 0.07, 9.28], [-7.98, -5.98, 9.28], [-4.01, 0.0, 11.32], [-5.98, -5.96, 11.31], [-6.08, -6.06, 13.28], [-1.96, 0.08, 13.28], [-7.96, -5.97, 13.28], [-4.01, 0.01, 15.26], [-5.98, -5.97, 15.26], [-6.08, -6.06, 17.25], [-1.96, 0.08, 17.25], [-7.96, -5.97, 17.25], [-4.01, 0.01, 19.24], [-5.98, -5.97, 19.24], [-6.1, -6.08, 21.2], [-1.96, 0.09, 21.22], [-7.95, -5.96, 21.23], [-4.03, -0.01, 23.31], [-5.97, -5.96, 23.19], [-6.12, -6.09, 25.06], [-1.91, 0.13, 25.13], [-7.92, -5.96, 25.14], [-8.01, 4.01, 7.42], [-9.98, -1.95, 7.37], [-10.07, -2.04, 9.27], [-10.0, -3.95, 9.28], [-3.96, -5.98, 9.28], [-12.04, -4.01, 11.32], [-9.98, -1.95, 11.31], [-10.08, -2.05, 13.28], [-10.0, -3.93, 13.28], [-3.95, -5.97, 13.28], [-12.05, -4.01, 15.26], [-9.98, -1.95, 15.26], [-10.08, -2.05, 17.25], [-10.0, -3.93, 17.25], [-3.95, -5.97, 17.25], [-12.05, -4.01, 19.24], [-9.98, -1.95, 19.24], [-10.1, -2.07, 21.19], [-9.98, -3.92, 21.2], [-3.93, -5.97, 21.22], [-4.04, -8.01, 23.26], [-9.99, -2.0, 23.22], [-10.12, -2.04, 25.11], [-9.97, -3.9, 25.35], [-3.88, -5.91, 25.17], [-5.88, -6.01, 46.39], [-4.87, -4.01, 45.57], [-5.88, -6.01, 44.87], [-4.88, -3.99, 42.93], [-5.89, -6.0, 42.16], [-4.87, -4.0, 41.42], [-5.88, -6.0, 39.52], [-4.87, -4.0, 38.76], [-5.88, -6.0, 38.0], [-4.88, -4.0, 36.1], [-5.88, -6.0, 35.34], [-4.87, -4.0, 34.58], [-5.88, -6.0, 32.67], [-4.87, -3.98, 31.87], [-5.89, -6.0, 31.18], [-4.88, -3.79, 29.31], [-5.87, -6.03, 28.77], [-4.86, -4.18, 27.86], [-9.89, -4.01, 46.39], [-8.88, -2.0, 45.57], [-9.89, -4.01, 44.87], [-8.89, -1.99, 42.93], [-9.89, -4.0, 42.16], [-8.88, -1.99, 41.42], [-9.89, -4.0, 39.52], [-8.88, -1.99, 38.76], [-9.89, -4.0, 38.0], [-8.88, -1.99, 36.1], [-9.89, -4.0, 35.34], [-8.88, -1.99, 34.58], [-9.89, -4.0, 32.67], [-8.89, -1.98, 31.92], [-9.88, -3.99, 31.17], [-9.03, -2.13, 29.05], [-9.93, -3.97, 28.0], [-8.94, -1.93, 27.55], [-2.87, -5.01, 46.39], [-1.86, -3.0, 45.57], [-2.87, -5.01, 44.87], [-1.87, -2.99, 42.93], [-2.87, -5.0, 42.16], [-1.86, -2.99, 41.42], [-2.87, -5.0, 39.52], [-1.86, -2.99, 38.76], [-2.87, -5.0, 38.0], [-1.86, -2.99, 36.1], [-2.87, -5.0, 35.34], [-1.86, -2.99, 34.58], [-2.87, -5.0, 32.67], [-1.85, -2.99, 31.91], [-2.86, -5.0, 31.17], [-2.01, -2.86, 29.07], [-2.85, -4.94, 28.71], [-1.82, -3.0, 27.58], [-3.86, -2.0, 46.39], [-2.85, 0.01, 45.57], [-3.86, -2.0, 44.87], [-2.86, 0.02, 42.93], [-3.87, -1.99, 42.16], [-2.86, 0.02, 41.42], [-3.87, -1.99, 39.52], [-2.86, 0.02, 38.76], [-3.87, -1.99, 38.0], [-2.86, 0.02, 36.1], [-3.87, -1.99, 35.34], [-2.86, 0.02, 34.58], [-3.87, -1.99, 32.67], [-2.86, 0.0, 31.9], [-3.89, -1.97, 31.17], [-2.98, -0.08, 29.24], [-3.88, -2.02, 27.98], [-2.81, 0.06, 27.75], [-6.87, -3.0, 46.39], [-5.87, -1.0, 45.57], [-6.87, -3.0, 44.87], [-5.87, -0.98, 42.93], [-6.88, -2.99, 42.16], [-5.87, -0.99, 41.42], [-6.88, -2.99, 39.52], [-5.87, -0.99, 38.76], [-6.88, -2.99, 38.0], [-5.87, -0.99, 36.1], [-6.88, -2.99, 35.34], [-5.87, -0.99, 34.58], [-6.88, -2.99, 32.67], [-5.87, -0.98, 32.11], [-6.87, -2.95, 31.17], [-6.09, -0.85, 28.16], [-6.97, -3.0, 28.72], [-5.97, -1.81, 27.08], [-7.87, 0.01, 46.39], [-6.86, 2.01, 45.57], [-7.87, 0.01, 44.87], [-6.87, 2.03, 42.93], [-7.88, 0.02, 42.16], [-6.87, 2.02, 41.42], [-7.88, 0.02, 39.52], [-6.87, 2.02, 38.76], [-7.87, 0.02, 38.0], [-6.87, 2.02, 36.1], [-7.87, 0.02, 35.34], [-6.87, 2.02, 34.58], [-7.88, 0.02, 32.67], [-6.87, 2.02, 31.84], [-7.85, -0.01, 31.17], [-6.73, 2.15, 29.06], [-7.89, -0.0, 26.79], [-6.9, 2.0, 27.57], [-0.85, -1.0, 46.39], [-3.87, -7.02, 45.57], [-0.85, -1.0, 44.87], [-3.88, -7.0, 42.93], [-0.86, -0.99, 42.16], [-3.88, -7.01, 41.42], [-0.85, -0.99, 39.52], [-3.88, -7.01, 38.76], [-0.85, -0.99, 38.0], [-3.88, -7.01, 36.1], [-0.85, -0.99, 35.34], [-3.88, -7.01, 34.58], [-0.85, -0.99, 32.67], [-3.86, -7.02, 31.91], [-0.86, -0.99, 31.17], [-3.86, -7.02, 29.29], [-0.81, -1.02, 28.63], [-3.95, -6.97, 27.78], [-4.86, 1.01, 46.39], [-7.88, -5.01, 45.57], [-4.86, 1.01, 44.87], [-7.89, -5.0, 42.93], [-4.86, 1.02, 42.16], [-7.89, -5.0, 41.42], [-4.86, 1.02, 39.52], [-7.89, -5.0, 38.76], [-4.86, 1.02, 38.0], [-7.89, -5.0, 36.1], [-4.86, 1.02, 35.34], [-7.89, -5.0, 34.58], [-4.86, 1.02, 32.67], [-7.91, -5.0, 31.91], [-4.88, 0.98, 31.17], [-7.9, -5.01, 29.3], [-4.85, 1.06, 28.58], [-7.83, -5.03, 27.79]], "relaxed_positions_A": [[-8.03, -4.02, 7.42], [-5.97, -1.95, 7.37], [-6.05, -2.04, 9.27], [-5.99, -3.95, 9.28], [-7.97, -1.97, 9.28], [-8.03, -4.01, 11.32], [-5.97, -1.95, 11.31], [-6.07, -2.05, 13.28], [-5.98, -3.93, 13.28], [-7.95, -1.96, 13.28], [-8.03, -4.01, 15.26], [-5.97, -1.95, 15.26], [-6.07, -2.05, 17.25], [-5.98, -3.93, 17.25], [-7.95, -1.96, 17.25], [-8.03, -4.01, 19.24], [-5.97, -1.95, 19.24], [-6.07, -2.08, 21.24], [-5.97, -3.93, 21.23], [-7.93, -1.96, 21.23], [-8.03, -3.99, 23.28], [-5.91, -1.93, 23.19], [-6.08, -2.13, 25.17], [-5.98, -3.92, 25.13], [-7.9, -1.87, 25.08], [-8.02, -0.0, 7.42], [-5.96, 2.06, 7.37], [-6.04, 1.97, 9.27], [-5.98, 0.07, 9.28], [-7.96, 2.05, 9.28], [-8.02, 0.0, 11.32], [-5.96, 2.06, 11.31], [-6.06, 1.97, 13.28], [-5.97, 0.08, 13.28], [-7.94, 2.06, 13.28], [-8.02, 0.01, 15.26], [-5.96, 2.06, 15.26], [-6.06, 1.97, 17.25], [-5.97, 0.08, 17.25], [-7.94, 2.06, 17.25], [-8.02, 0.01, 19.24], [-5.96, 2.06, 19.24], [-6.07, 1.96, 21.2], [-5.96, 0.12, 21.22], [-7.92, 2.07, 21.22], [-7.99, -0.0, 23.19], [-5.97, 2.12, 23.23], [-6.08, 2.03, 25.1], [-5.99, 0.22, 25.24], [-7.94, 2.05, 25.17], [-4.02, -4.02, 7.42], [-1.96, -1.95, 7.37], [-2.04, -2.04, 9.27], [-9.99, 0.07, 9.28], [-3.95, -1.97, 9.28], [-4.02, -4.01, 11.32], [-1.96, -1.95, 11.31], [-2.05, -2.05, 13.28], [-9.98, 0.08, 13.28], [-3.94, -1.96, 13.28], [-4.02, -4.01, 15.26], [-1.96, -1.95, 15.26], [-2.05, -2.05, 17.25], [-9.98, 0.08, 17.25], [-3.94, -1.96, 17.25], [-4.02, -4.01, 19.24], [-1.96, -1.95, 19.24], [-2.08, -2.06, 21.2], [-9.98, 0.09, 21.22], [-3.92, -1.95, 21.2], [-4.01, -4.01, 23.28], [-1.97, -1.97, 23.22], [-2.02, -2.08, 25.1], [-9.85, 0.06, 25.15], [-3.83, -1.97, 25.29], [-4.01, -0.0, 7.42], [-5.98, -5.96, 7.37], [-6.06, -6.05, 9.27], [-1.97, 0.07, 9.28], [-7.98, -5.98, 9.28], [-4.01, 0.0, 11.32], [-5.98, -5.96, 11.31], [-6.08, -6.06, 13.28], [-1.96, 0.08, 13.28], [-7.96, -5.97, 13.28], [-4.01, 0.01, 15.26], [-5.98, -5.97, 15.26], [-6.08, -6.06, 17.25], [-1.96, 0.08, 17.25], [-7.96, -5.97, 17.25], [-4.01, 0.01, 19.24], [-5.98, -5.97, 19.24], [-6.1, -6.08, 21.21], [-1.96, 0.09, 21.23], [-7.95, -5.96, 21.23], [-4.03, -0.01, 23.32], [-5.98, -5.97, 23.2], [-6.12, -6.09, 25.08], [-1.91, 0.12, 25.14], [-7.92, -5.96, 25.15], [-8.01, 4.01, 7.42], [-9.98, -1.95, 7.37], [-10.07, -2.04, 9.27], [-10.0, -3.95, 9.28], [-3.96, -5.98, 9.28], [-12.04, -4.01, 11.32], [-9.98, -1.95, 11.31], [-10.08, -2.05, 13.28], [-10.0, -3.93, 13.28], [-3.95, -5.97, 13.28], [-12.05, -4.01, 15.26], [-9.98, -1.95, 15.26], [-10.08, -2.05, 17.25], [-10.0, -3.93, 17.25], [-3.95, -5.97, 17.25], [-12.05, -4.01, 19.24], [-9.98, -1.95, 19.24], [-10.1, -2.07, 21.21], [-9.99, -3.92, 21.2], [-3.93, -5.97, 21.22], [-4.04, -8.01, 23.27], [-9.99, -2.0, 23.22], [-10.11, -2.04, 25.12], [-9.96, -3.9, 25.34], [-3.88, -5.92, 25.17], [-5.89, -6.0, 46.32], [-4.88, -3.99, 45.51], [-5.89, -6.0, 44.8], [-4.89, -3.98, 42.87], [-5.89, -5.99, 42.1], [-4.88, -3.98, 41.36], [-5.89, -5.99, 39.45], [-4.88, -3.98, 38.69], [-5.89, -5.99, 37.94], [-4.88, -3.98, 36.03], [-5.89, -5.99, 35.27], [-4.88, -3.98, 34.52], [-5.89, -5.99, 32.61], [-4.87, -3.97, 31.78], [-5.9, -5.99, 31.12], [-4.88, -3.76, 29.27], [-5.88, -6.0, 28.75], [-4.88, -4.15, 27.82], [-9.89, -3.99, 46.32], [-8.89, -1.98, 45.51], [-9.89, -3.99, 44.8], [-8.89, -1.97, 42.87], [-9.9, -3.98, 42.1], [-8.89, -1.98, 41.36], [-9.9, -3.98, 39.45], [-8.89, -1.98, 38.69], [-9.9, -3.98, 37.94], [-8.89, -1.98, 36.03], [-9.9, -3.98, 35.27], [-8.89, -1.98, 34.52], [-9.9, -3.98, 32.61], [-8.89, -1.97, 31.87], [-9.89, -3.98, 31.11], [-9.05, -2.11, 28.98], [-9.92, -3.96, 27.95], [-8.97, -1.91, 27.49], [-2.87, -5.0, 46.32], [-1.86, -2.99, 45.51], [-2.87, -5.0, 44.8], [-1.87, -2.98, 42.87], [-2.88, -4.99, 42.1], [-1.87, -2.98, 41.36], [-2.88, -4.99, 39.45], [-1.87, -2.98, 38.69], [-2.88, -4.99, 37.94], [-1.87, -2.98, 36.03], [-2.88, -4.99, 35.27], [-1.87, -2.98, 34.52], [-2.88, -4.99, 32.61], [-1.86, -2.98, 31.86], [-2.86, -4.98, 31.11], [-2.01, -2.82, 28.96], [-2.87, -4.92, 28.66], [-1.84, -2.96, 27.47], [-3.87, -1.99, 46.32], [-2.86, 0.02, 45.51], [-3.87, -1.99, 44.8], [-2.87, 0.03, 42.87], [-3.88, -1.98, 42.1], [-2.86, 0.03, 41.36], [-3.87, -1.98, 39.45], [-2.86, 0.03, 38.69], [-3.87, -1.98, 37.94], [-2.87, 0.03, 36.03], [-3.87, -1.98, 35.27], [-2.86, 0.03, 34.52], [-3.87, -1.98, 32.61], [-2.87, 0.01, 31.8], [-3.9, -1.96, 31.11], [-2.98, -0.07, 29.21], [-3.89, -2.0, 27.92], [-2.82, 0.09, 27.72], [-6.88, -2.99, 46.32], [-5.87, -0.98, 45.51], [-6.88, -2.99, 44.8], [-5.88, -0.97, 42.87], [-6.89, -2.98, 42.1], [-5.88, -0.97, 41.36], [-6.89, -2.98, 39.45], [-5.88, -0.97, 38.69], [-6.89, -2.98, 37.94], [-5.88, -0.97, 36.03], [-6.89, -2.98, 35.27], [-5.88, -0.97, 34.52], [-6.89, -2.98, 32.61], [-5.88, -0.97, 32.06], [-6.88, -2.92, 31.11], [-6.08, -0.84, 28.16], [-6.98, -2.98, 28.71], [-6.01, -1.78, 27.07], [-7.88, 0.02, 46.32], [-6.87, 2.03, 45.51], [-7.88, 0.02, 44.8], [-6.88, 2.04, 42.87], [-7.88, 0.03, 42.1], [-6.87, 2.04, 41.36], [-7.88, 0.03, 39.45], [-6.87, 2.04, 38.69], [-7.88, 0.03, 37.94], [-6.87, 2.04, 36.03], [-7.88, 0.03, 35.27], [-6.87, 2.04, 34.52], [-7.88, 0.03, 32.61], [-6.88, 2.03, 31.78], [-7.86, 0.01, 31.1], [-6.73, 2.18, 28.99], [-7.88, -0.01, 26.79], [-6.89, 2.01, 27.5], [-0.86, -0.98, 46.32], [-3.88, -7.0, 45.51], [-0.86, -0.98, 44.8], [-3.89, -6.99, 42.87], [-0.86, -0.97, 42.1], [-3.89, -6.99, 41.36], [-0.86, -0.97, 39.45], [-3.89, -6.99, 38.69], [-0.86, -0.97, 37.94], [-3.89, -6.99, 36.03], [-0.86, -0.97, 35.27], [-3.89, -6.99, 34.52], [-0.86, -0.97, 32.61], [-3.87, -7.0, 31.84], [-0.86, -0.98, 31.1], [-3.87, -7.0, 29.24], [-0.81, -0.98, 28.57], [-3.95, -6.93, 27.74], [-4.86, 1.02, 46.32], [-7.89, -4.99, 45.51], [-4.86, 1.02, 44.8], [-7.9, -4.98, 42.87], [-4.87, 1.03, 42.1], [-7.89, -4.99, 41.36], [-4.87, 1.03, 39.45], [-7.89, -4.99, 38.69], [-4.87, 1.03, 37.94], [-7.9, -4.99, 36.03], [-4.87, 1.03, 35.27], [-7.89, -4.99, 34.52], [-4.87, 1.03, 32.61], [-7.92, -4.98, 31.85], [-4.89, 0.99, 31.1], [-7.92, -4.98, 29.27], [-4.85, 1.07, 28.56], [-7.83, -5.02, 27.76]], "largest_force_eV_per_A": 0.053}, "notes_on_the_results": {"warnings": ["In the slab of CaO₂, the elements' potentials have shifted from the bulk's by amounts that differ by 0.48 eV, and their mean places its edges.", "The joined cell has rearranged, moving an atom of Ca in CaO₂ by 1.6 Å, and another search could end elsewhere."]}, "run_times": ["structure search with the learned potential PET-MAD and D3 (269 atoms): 832 s on 16 vCPUs (AMD EPYC).", "r²SCAN+rVV10 potentials and edges of a bulk crystal in our DFT code, 2 runs (3 to 5 atoms): 4 to 17 s each on 16 vCPUs (AMD EPYC, Intel Xeon).", "HSE06 band edges of a bulk crystal in our DFT code, 2 runs (3 to 5 atoms): 6 to 19 s each on 16 vCPUs (AMD EPYC, Intel Xeon).", "r²SCAN+rVV10 relaxation of a slab in our DFT code, 5 runs (125 to 269 atoms): 58 to 1,933 s each on 16 vCPUs (AMD EPYC, Intel Xeon).", "r²SCAN+rVV10 single point of a slab in our DFT code, 2 runs (269 atoms): 519 to 649 s each on 60 vCPUs (AMD EPYC).", "r²SCAN+rVV10 single point of a slab in our DFT code, 3 runs (125 to 144 atoms): 82 to 139 s each on 16 vCPUs (AMD EPYC)."]}